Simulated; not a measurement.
{"formula": "Rb3PaO4", "space_group": "P2/c", "property": "effective masses", "method": {"name": "r²SCAN without spin–orbit coupling or phonons, as the bare bands' conductivity masses, averaged over each edge's carriers at 300 K", "program": "The DFT code and BoltzTraP2 26.3.1"}, "notes": ["A carrier's mass is the harmonic mean over directions.", "The distance to the next band is the least at one k-point, among the states within 0.1 eV of the edge.", "In reality an actinide's 5f bands are much changed by spin–orbit coupling and by correlation, which are left out, so the figures for any edge that is made of them are only a rough guide.", "Coordinates of k are in the reciprocal axes of the conventional cell.", "The remaining notes are on the crystal's structure and ground state.", "Few compounds of Pa have been made, so a missing competing phase is likelier than usual.", "Where empty 5f levels set the gap, that in r²SCAN can be far narrower than a hybrid functional's, and we haven't tested it against measurement.", "With spin–orbit coupling a gap in r²SCAN is usually too narrow, so it needn't be nearer the real one than the gap without."], "caution": "Some of these results are doubtful; see the notes after them.", "structure": {"cell": {"a": 6.919, "b": 7.826, "c": 6.394, "beta": 108.93}, "sites": [["Rb", "2e", 0, 0.1185, 0.25], ["Rb", "2e", 0, 0.6265, 0.25], ["Rb", "2f", 0.5, 0.3886, 0.25], ["Pa", "2f", 0.5, 0.8867, 0.25], ["O", "4g", 0.2963, 0.3002, 0.572], ["O", "4g", 0.3288, 0.0861, 0.0044]], "relaxed_in": "r²SCAN", "starting_structure": "a guess, made by putting other elements into another crystal's structure, and relaxing or resizing it with learned potentials"}, "values": {"electron_mass_mₑ": 12, "electron_masses_by_direction_mₑ": {"along c": 5.3, "normal to the bc plane": 26, "along b": 47}, "electron_density_of_states_mass_mₑ": 11, "effective_density_of_conduction_states_at_300_K_per_cm3": 9.6e+20, "conduction_bottom_at": "Γ", "distance_to_the_next_conduction_band_eV": 0.01, "hole_mass_mₑ": 3.2, "hole_masses_by_direction_mₑ": {"along [101]": 2.3, "along b": 2.7, "at 6° from [10−1]": 7.1}, "hole_density_of_states_mass_mₑ": 4.7, "effective_density_of_valence_states_at_300_K_per_cm3": 2.5e+20, "valence_top_at": "near k = (0.43, 0, −0.44)", "distance_to_the_next_valence_band_eV": 0.0}, "ground_state": {"method": "r²SCAN", "program": "dft", "energy_above_hull_meV_per_atom": 0, "magnetic_order": "none"}, "notes_on_the_results": {"notes": ["With spin–orbit coupling the conduction bottom is at the zone-boundary point k = (0.5, 0, 0), so the electrons' masses may differ from these."], "on_the_method": {"known_error": "We have no test on bands as narrow as its electrons' and holes', whose masses depend strongly on the functional, and whose real carriers often hop as small polarons."}}, "run_times": {"this_property": ["r²SCAN single point with band energies, 5 runs (16 atoms, 36 k-points): from 19 s (bands at 290 k-points) to 35 s (bands at 62 k-points) on 16 vCPUs (Intel Xeon), summing to 2.0 min.", "r²SCAN single point with band energies, 2 runs (16 atoms, 36 k-points): 14 s (bands at 1 k-point) and 20 s (bands at 14 k-points) on 4 vCPUs (Intel Xeon).", "BoltzTraP2, band interpolation and Boltzmann transport (16 atoms, 11 bands, 590 irreducible k-points): 39 s on 4 vCPUs (AMD EPYC).", "Together these used 37 vCPU-minutes."]}}